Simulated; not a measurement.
{"property": "ideal compressive strength", "host": "CdTe", "host_structure": "zinc-blende", "load": "compression along [1 0 0]", "series": ["Ideal strengths of zinc-blende CdTe", "The ideal strength of zinc-blende crystals in compression along [1 0 0]"], "definition": "The crystal is shortened along [1 0 0], which is z, with its atoms and the other five stresses relaxed. The stress and strain along z count as positive in compression. The x axis is along [0 1 0]. The ideal strength is the first peak of the true stress against the engineering strain, along a path that keeps the cell's periodicity and the symmetry that the load leaves. It is an upper bound for a crystal with no defects, and real ones usually fail far below it.", "method": "r²SCAN, PBEsol and RPBE each relaxed the crystal and followed its own path, in VASP 6.6.1 (a patched build), in a cell of 2 atoms with 3,456 k-points and Gaussian smearing of 0.1 eV. All values are from plane waves to 600 eV and the PAW datasets Cd_GW and Te. Stresses were corrected for the basis's Pulay stress. An optimiser of ours relaxed whatever the load's symmetry leaves free, until what was left should change the stress by about 1% or 0.02 GPa, though a point, even the peak, can be some 6% high where the crystal is about to give way. A fall of under 2% or 0.03 GPa isn't counted as a peak. The peak is the highest calculated point, so its strain can be off by half a step, and its stress can be about 2% low. The runs had no spin, and at the highest stress a start from parallel moments found no lower state. r²SCAN's path was tested near its highest stress, and further back if it was unstable there. The test took the phonons by finite displacements (Phonopy), at the 16 wavevectors of a supercell of 32 atoms with 32 k-points, and long waves in every direction from the elastic constants under that stress. It misses instabilities at other wavevectors, and any that has healed by that strain. Wavevectors are in the conventional cell's reciprocal vectors. Gaps are those on the k-mesh. There is no spin–orbit coupling, zero-point motion or temperature.", "known_errors": "Values of this sort haven't been checked against measurements. In a sample of cases, a finer k-mesh with less smearing moved most peaks by under 1%, but several metals' by up to 7%. Where a curve pauses, the mesh can also decide whether that pause counts as the first peak, and so change the value severalfold. Single points in a second code, our DFT code, on the same structures gave most peak stresses within 2%, and all over 1 GPa within 6%.", "peak_stress_GPa": {"r2SCAN": null, "PBEsol": null, "RPBE": null}, "agreement": "Fewer than two methods gave a value.", "strain_at_the_peak_percent": {"r2SCAN": null, "PBEsol": null, "RPBE": null}, "how_the_path_ends": {"r2SCAN": "The stress hadn't clearly fallen at a strain of 30.0%, where the path was ended. Its highest was 3.38 GPa.", "PBEsol": "The stress hadn't clearly fallen at a strain of 30.0%, where the path was ended. Its highest was 2.82 GPa.", "RPBE": "The stress hadn't clearly fallen at a strain of 30.0%, where the path was ended. Its highest was 3.47 GPa."}, "earlier_instability": "In r²SCAN the path becomes unstable at about 28.4% strain and 3.13 GPa, which is 93% of its highest stress, by a soft phonon at q = (0, 1, 0). Beyond that the crystal would leave this path. It may fail there, or turn into a less symmetric form that carries more, which wasn't followed.", "unstrained_crystal": {"space_group": "F-43m (216)", "conventional_cell_to_which_the_indices_refer": {"r2SCAN": {"a_ang": 6.554}, "PBEsol": {"a_ang": 6.489}, "RPBE": {"a_ang": 6.717}}, "modulus_under_this_load_from_the_elastic_constants_r2SCAN_GPa": 23.8, "the_same_from_a_parabola_through_the_path's_first_three_points_r2SCAN_GPa": 23.7, "structure_r2SCAN": {"cell_ang": [[3.277, 3.277, 0.0], [0.0, 3.277, 3.277], [3.277, 0.0, 3.277]], "atoms_ang": ["Cd 0.000 0.000 0.000", "Te 1.638 1.638 1.638"]}}, "path_r2SCAN": {"columns": ["strain_percent", "stress_GPa", "energy_meV_per_atom", "volume_change_percent", "strain_along_x_percent", "strain_along_y_percent", "the_Cd–Te_bond_that_stretches_most_ang", "gap_eV"], "rows": ["0.0 | 0.0 | 0.0 | 0.0 | 0.0 | 0.0 | 2.838 | 1.16", "0.8 | 0.19 | 0.2 | -0.2 | 0.3 | 0.3 | 2.836 | 1.14", "2.0 | 0.45 | 1.0 | -0.4 | 0.8 | 0.8 | 2.834 | 1.11", "4.0 | 0.84 | 4.0 | -0.8 | 1.7 | 1.7 | 2.832 | 1.06", "6.0 | 1.18 | 8.6 | -1.2 | 2.5 | 2.5 | 2.831 | 1.02", "8.0 | 1.47 | 14.8 | -1.7 | 3.4 | 3.4 | 2.83 | 0.98", "10.0 | 1.71 | 22.4 | -2.2 | 4.2 | 4.2 | 2.83 | 0.94", "12.0 | 1.91 | 31.1 | -2.8 | 5.1 | 5.1 | 2.83 | 0.9", "14.0 | 2.06 | 40.9 | -3.4 | 6.0 | 6.0 | 2.832 | 0.86", "16.0 | 2.19 | 51.5 | -4.0 | 6.9 | 6.9 | 2.833 | 0.83", "18.0 | 2.3 | 63.0 | -4.8 | 7.8 | 7.8 | 2.835 | 0.79", "20.0 | 2.41 | 75.1 | -5.6 | 8.6 | 8.6 | 2.838 | 0.75", "22.0 | 2.52 | 88.0 | -6.5 | 9.5 | 9.5 | 2.841 | 0.7", "24.0 | 2.66 | 101.8 | -7.5 | 10.4 | 10.4 | 2.844 | 0.64", "26.0 | 2.84 | 116.6 | -8.5 | 11.2 | 11.2 | 2.847 | 0.46", "28.0 | 3.08 | 132.8 | -9.7 | 12.0 | 12.0 | 2.851 | 0.23", "30.0 | 3.38 | 150.7 | -10.9 | 12.8 | 12.8 | 2.854 | 0.0"]}, "tests_of_stability_r2SCAN": {"columns": ["strain_percent", "lowest_phonon", "stiffness_of_the_softest_long_wave_GPa"], "rows": ["20.0 | 0.63 THz at q = (0, 1, 0) | 3.6", "26.0 | 0.34 THz at q = (0, 1, 0) | 4.2", "28.0 | 0.13 THz at q = (0, 1, 0) | 4.9", "30.0 | 0.26i THz at q = (0, 1, 0) | 5.2"]}, "path_PBEsol_strain_percent_and_stress_GPa": "0.0 0.0; 0.8 0.19; 2.0 0.46; 4.0 0.86; 6.0 1.2; 8.0 1.5; 10.0 1.74; 12.0 1.94; 14.0 2.1; 16.0 2.2; 18.0 2.31; 20.0 2.38; 22.0 2.46; 24.0 2.54; 26.0 2.64; 28.0 2.74; 30.0 2.82", "path_RPBE_strain_percent_and_stress_GPa": "0.0 0.0; 0.8 0.18; 2.0 0.43; 4.0 0.82; 6.0 1.16; 8.0 1.47; 10.0 1.74; 12.0 1.97; 14.0 2.17; 16.0 2.34; 18.0 2.48; 20.0 2.62; 22.0 2.75; 24.0 2.88; 26.0 3.04; 28.0 3.23; 30.0 3.47", "at_the_highest_stress_r2SCAN": {"space_group": "I-4m2 (119)", "stresses_xx_yy_zz_yz_xz_xy_GPa_tension_positive": [0.0, 0.0, -3.38, 0.0, 0.0, 0.0], "bonds_in_the_cell_with_their_lengths_unstrained_and_here_ang": ["4 Cd–Te: 2.84 to 2.85"], "structure": {"cell_ang": [[3.697, 3.697, 0.0], [0.0, 3.697, 2.294], [3.697, 0.0, 2.294]], "atoms_ang": ["Cd 0.000 0.000 0.000", "Te 1.848 1.848 1.147"]}}, "run_times": ["r²SCAN relaxation of the crystal, in VASP (2 atoms): 207 s on 16 vCPUs (AMD EPYC).", "r²SCAN relaxations along the path, in VASP (2 atoms): 714 s on 16 vCPUs (AMD EPYC).", "r²SCAN single point at the peak, and a trial of moments, in VASP (2 atoms): 178 s on 16 vCPUs (AMD EPYC).", "HSE06 single point at the peak, in VASP (2 atoms): 249 s on 32 vCPUs (AMD EPYC).", "r²SCAN single point at the peak, in VASP (2 atoms): 18 s on 16 vCPUs (AMD EPYC).", "r²SCAN phonons and stiffness of the unstrained crystal, in VASP (32 atoms): 2,375 s on 32 vCPUs (AMD EPYC).", "r²SCAN phonons and stiffness of the strained crystal, in VASP, 4 runs (32 atoms): 2,020 to 3,136 s each on 32 vCPUs (AMD EPYC, Intel Xeon).", "PBEsol relaxation of the crystal, in VASP (2 atoms): 34 s on 16 vCPUs (AMD EPYC).", "PBEsol relaxations along the path, in VASP (2 atoms): 320 s on 16 vCPUs (AMD EPYC).", "RPBE relaxation of the crystal, in VASP (2 atoms): 53 s on 16 vCPUs (AMD EPYC).", "RPBE relaxations along the path, in VASP (2 atoms): 358 s on 16 vCPUs (AMD EPYC)."]}